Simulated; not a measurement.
{"material": "I4₁md NbP(103) on R-3m GeSb₂Te₄(0001)", "family": "metals on semiconductors and insulators", "design": {"substrate": "GeSb2Te4", "film": "NbP", "fit": 1}, "method": "One abrupt interface between two stoichiometric slabs in vacuum, at 0 K, with the film strained to the substrate. Indices are on the axes of each space group's standard setting. Each crystal was relaxed beforehand in r²SCAN+rVV10 in VASP. The learned potential PET-MAD ranked its faces and endings, and with D3 chose the arrangement, and but for magnetic metals and some other magnets set the film's thinning and inner displacements and each slab's far face, which DFT holds as they are. r²SCAN+rVV10 in our DFT code (PAW, 480 eV, dipole correction) relaxed up to 6 Å on each side of the interface, and the same atoms of each slab alone, for up to three pairs of endings. The values are those of the pair with the highest work of separation less the cost of its two cuts, which is the potential's less what the bare slabs gain in DFT. Band edges are those of the unstrained bulk crystals in HSE06, plus any spin–orbit shift, lined up by the atoms' potentials in each slab's middle, and followed to the interface along any field there. The spin–orbit shifts of GeSb₂Te₄ are HSE06's own, on that build. They're how far the whole zone's edges move, against the mean potential, when the coupling is turned on.", "check_against_measurements": {"summary": "The barriers were compared with published measurements on 249 pairs, whatever face was measured and with a pair's two barriers related by its measured gap, and were 0.45 eV off for electrons and 0.53 for holes (root mean square), with the largest misses on wide gaps. Their differences between two substrates under one metal beat predicting none, though for electrons only narrowly without the gaps of over 5 eV, but those between two metals on one substrate didn't: they were 0.44 eV off against 0.38, though 70% of those measured at 0.2 eV or more had the right sign. The works were compared with those of 62 pairs, mostly from liquid drops on ceramics or glass and then raised by 28% (the median by which the solid metals' calculated surface energies exceed their liquids' measured surface tensions), and were 0.76 J/m² too high on average, most of all on nitrides, SiC and diamond, and their differences were worse than predicting none (1.04 against 0.54 J/m²). The dipole is unchecked. Where two metals' barriers were calculated to differ by 0.65 eV or more, the measured difference was typically a third of that, so a ranking of metals is the calculation's, and may not hold in real contacts. The 25 electron barriers that were calculated at 0.6 eV or less, with 1.5 eV or more for holes, were 0.5 eV too low on average. About a fifth of the library was added after this comparison: most of its magnets, ordered alloys and semimetals, every crystal of over 24 atoms, and those with Pr, Nd or a noble gas. Eleven electron barriers with those metals, seven of them Cr's, were then 0.77 eV off, or 0.43 without Cr on BN, which was 2.2 eV too low. Three more were stopped unfinished.", "properties": {"electron barrier": {"bar": "missed, with an error in a change of substrate of 0.63 eV, against a bar of 0.40 and 1.31 for predicting no change", "least_change_taken_as_resolved": "0.65 eV"}, "hole barrier": {"bar": "missed, with an error in a change of substrate of 0.80 eV, against a bar of 0.40 and 1.71 for predicting no change", "least_change_taken_as_resolved": "0.8 eV"}}, "failed": {"a barrier's change between two metals on one substrate": "an error of 0.44 eV, against a bar of 0.40 and 0.38 for predicting no change", "work of separation": "an error in a change of 1.04 J/m², against a bar of 0.45 and 0.54 for predicting no change"}}, "known_limit": "Against measurements of liquid metals on crystals with a gap, this method's works of separation did worse than predicting no change. They are those of ideal, clean faces, and can be many times the measured ones, above all on diamond, SiC and nitrides. Our DFT code often warns that a k-mesh, which is shifted off Γ, lacks the crystal's symmetry. For 107 bulk crystals with that warning, the HSE06 gaps were within 0.1 eV of VASP's. Its effect on the slabs is untested.", "warnings": ["GeSb₂Te₄ is a small ordered cell, which stands for a crystal whose mixed atoms are usually disordered. Its gap and band edges may differ from a random one's by a few tenths of an eV.", "Nothing tests how far the two crystals would react in time, or whether this interface could be grown. Other faces, endings or oxygen contents can give very different values."], "caution": "Some of these results are doubtful; see the notes after them.", "substrate": {"formula": "GeSb2Te4", "space_group": "R-3m", "lattice_lengths_A": [4.26, 4.26, 41.25], "face": "(0001)", "cells_in_the_ending": 1, "outer_planes_before_relaxing": "Te, Sb at 1.7 Å", "on_the_relaxed_bare_face": "each element's outermost atom lies at a depth of 0.0 Å for Te, 1.7 Å for Sb and 5.4 Å for Ge", "hse06_gap_eV": 0.12, "r2scan_rvv10_gap_without_spin_orbit_coupling_eV": 0.31, "spin_orbit_coupling_included": true, "bare_ionisation_energy_eV": 4.57, "bare_electron_affinity_eV": 4.44}, "film": {"formula": "NbP", "space_group": "I4_1md", "lattice_lengths_A": [3.334, 3.334, 11.399], "face": "(103)", "cells_in_the_ending": 1, "outer_planes_before_relaxing": "P, NbP at 0.6 Å, Nb at 1.3 Å, P at 2.5 Å", "on_the_relaxed_bare_face": "each element's outermost atom lies at a depth of 0.0 Å for P and 0.7 Å for Nb", "note": "The lattice lengths are the unstrained crystal's, and the bare levels the strained film's.", "bare_work_function_eV": 4.99}, "fit": "5 cells of NbP(103) on 8 of GeSb₂Te₄(0001), with [35-1] along [41-50], in 125.7 Å² and 212 atoms; the film is strained by +2.2% and −2.7% in the plane and +0.0% along its normal", "values": {"electron_barrier_eV": -0.08, "hole_barrier_eV": 0.2, "work_of_separation_J_per_m2": 0.55, "shortest_distance_across_A": 2.94, "interface_dipole_eV": 0.62}, "standard_errors": {"electron_barrier_eV": 0.08, "hole_barrier_eV": 0.08, "interface_dipole_eV": 0.08}, "definitions": {"electron_barrier_eV": "The substrate's conduction edge less the Fermi level.", "hole_barrier_eV": "The Fermi level less the substrate's valence edge.", "work_of_separation_J_per_m2": "The energy to part the interface into two relaxed slabs, with the film still strained.", "shortest_distance_across_A": "The shortest distance between an atom of the substrate and one of the film.", "interface_dipole_eV": "How far joining raises the film's levels against the substrate's, from where a common vacuum level puts them.", "standard_errors": "Rough allowances for tied endings, a field in a slab, charge in r²SCAN's bands or a semimetal's gap on the k-mesh. They aren't statistical, and leave out the method's own error."}, "search": ["the learned potential PET-MAD, with D3's dispersion, relaxed 32 placings, and has a work of separation of 0.73 J/m² for this one", "GeSb₂Te₄ ends, before relaxing and in one cell of its face, in Te, Sb at 1.7 Å", "NbP ends, before relaxing and in one cell of its face, in P, NbP at 0.6 Å, Nb at 1.3 Å, P at 2.5 Å"], "other_endings": [], "bonding": "shortest distance across 2.94 Å (Nb–Te, the film's atom first); contacts within 1.17 times their covalent radii and 0.7 Å of both atoms' shortest: Nb–Te 4.0 per nm² at 2.94–3.08 Å", "structure": {"cell_A": [[-2.13, 11.067, 0.0], [-10.65, -3.689, 0.0], [0.0, 0.0, 51.2]], "symbols": "Te Sb Te Ge Te Sb Te Te Sb Te Ge Te Sb Te Te Sb Te Ge Te Sb Te Te Sb Te Ge Te Sb Te Te Sb Te Ge Te Sb Te Te Sb Te Ge Te Sb Te Te Sb Te Ge Te Sb Te Te Sb Te Ge Te Sb Te Te Sb Te Ge Te Sb Te Te Sb Te Ge Te Sb Te Te Sb Te Ge Te Sb Te Te Sb Te Ge Te Sb Te Te Sb Te Ge Te Sb Te Te Sb Te Ge Te Sb Te Te Sb Te Ge Te Sb Te Te Sb Te Ge Te Sb Te Nb Nb P P Nb Nb P P Nb Nb P P Nb Nb P P Nb Nb P P Nb Nb P P Nb Nb P P Nb Nb P P Nb Nb P P Nb Nb P P Nb Nb P P Nb Nb P P Nb Nb P P Nb Nb P P Nb Nb P P Nb Nb P P Nb Nb P P Nb Nb P P Nb Nb P P Nb Nb P P Nb Nb P P Nb Nb P P Nb Nb P P Nb Nb P P Nb Nb P P", "substrate_atoms": 112, "positions_from_the_learned_potential_A": [[-8.52, 2.46, 6.77], [-6.38, 1.23, 8.47], [-8.52, 0.0, 10.48], [-8.52, 2.46, 12.14], [-6.39, 1.23, 13.82], [-6.39, 3.69, 15.83], [-8.52, 2.46, 17.53], [-6.39, 1.23, 20.49], [-8.52, 0.0, 22.19], [-8.52, 2.46, 24.2], [-6.39, 1.23, 25.89], [-6.4, 3.74, 27.63], [-8.49, 2.44, 29.57], [-6.4, 1.25, 31.27], [-10.65, 6.15, 6.77], [-8.51, 4.92, 8.47], [-10.65, 3.69, 10.48], [-10.65, 6.15, 12.14], [-8.52, 4.92, 13.82], [-8.52, 7.38, 15.83], [-10.65, 6.15, 17.53], [-8.52, 4.92, 20.49], [-10.65, 3.69, 22.19], [-10.65, 6.15, 24.2], [-8.52, 4.92, 25.89], [-8.53, 7.39, 27.53], [-10.62, 6.08, 29.56], [-8.53, 4.82, 31.35], [-4.26, 2.46, 6.77], [-2.12, 1.23, 8.47], [-4.26, 0.0, 10.48], [-4.26, 2.46, 12.14], [-2.13, 1.23, 13.82], [-2.13, 3.69, 15.83], [-4.26, 2.46, 17.53], [-2.13, 1.23, 20.49], [-4.26, 0.0, 22.19], [-4.26, 2.46, 24.2], [-2.13, 1.23, 25.89], [-2.14, 3.68, 27.55], [-4.2, 2.45, 29.56], [-2.05, 1.29, 31.35], [-6.39, 6.15, 6.77], [-4.25, 4.92, 8.47], [-6.39, 3.69, 10.48], [-6.39, 6.15, 12.14], [-4.26, 4.92, 13.82], [-4.26, 7.38, 15.83], [-6.39, 6.15, 17.53], [-4.26, 4.92, 20.49], [-6.39, 3.69, 22.19], [-6.39, 6.15, 24.2], [-4.26, 4.92, 25.89], [-4.32, 7.41, 27.61], [-6.33, 6.17, 29.48], [-4.25, 4.92, 31.18], [-6.39, -1.23, 6.77], [-6.38, 8.61, 8.47], [-8.52, 7.38, 10.48], [-6.39, -1.23, 12.14], [-6.39, 8.61, 13.82], [-4.26, -0.0, 15.83], [-6.39, -1.23, 17.53], [-6.39, 8.61, 20.49], [-8.52, 7.38, 22.19], [-6.39, -1.23, 24.2], [-6.39, 8.61, 25.89], [-4.28, 0.0, 27.53], [-6.34, -1.27, 29.66], [-6.39, 8.61, 31.64], [-10.65, -1.23, 6.77], [-8.51, -2.46, 8.47], [-10.65, -3.69, 10.48], [-10.65, -1.23, 12.14], [-8.52, -2.46, 13.82], [-8.52, -0.0, 15.83], [-10.65, -1.23, 17.53], [-8.52, -2.46, 20.49], [-10.65, -3.69, 22.19], [-10.65, -1.23, 24.2], [-8.52, -2.46, 25.89], [-8.48, -0.02, 27.55], [-10.62, -1.25, 29.56], [-8.54, -2.46, 31.27], [-2.13, 6.15, 6.77], [-10.64, 1.23, 8.47], [-2.13, 3.69, 10.48], [-2.13, 6.15, 12.14], [-10.65, 1.23, 13.82], [-10.65, 3.69, 15.83], [-2.13, 6.15, 17.53], [-10.65, 1.23, 20.49], [-2.13, 3.69, 22.19], [-2.13, 6.15, 24.2], [-10.65, 1.23, 25.89], [-10.65, 3.7, 27.55], [-2.11, 6.13, 29.51], [-10.67, 1.24, 31.27], [-4.26, 9.84, 6.77], [-2.12, 8.61, 8.47], [-4.26, 7.38, 10.48], [-4.26, 9.84, 12.14], [-2.13, 8.61, 13.82], [-2.13, 11.07, 15.83], [-4.26, 9.84, 17.53], [-2.13, 8.61, 20.49], [-4.26, 7.38, 22.19], [-4.26, 9.84, 24.2], [-2.13, 8.61, 25.89], [-0.06, -0.02, 27.63], [-4.25, 9.77, 29.47], [-2.13, 8.6, 31.18], [-6.37, -1.24, 44.42], [-5.75, 8.24, 43.95], [-8.81, -1.8, 44.43], [-8.05, 7.6, 43.51], [-8.13, -0.22, 42.37], [-5.46, -1.77, 41.63], [-5.4, 8.03, 41.59], [-7.85, -2.35, 40.98], [-6.6, 6.77, 39.76], [-7.31, -0.7, 39.12], [-7.27, 9.12, 39.12], [-4.57, 7.56, 38.47], [-8.47, 7.84, 37.25], [-5.75, 6.27, 36.62], [-7.02, -0.86, 36.63], [-6.42, 8.62, 36.01], [-8.23, -2.14, 34.76], [-7.57, 7.37, 34.18], [-5.43, 6.1, 34.1], [-6.14, -1.37, 33.72], [-4.66, 1.71, 44.42], [-1.92, 0.12, 43.95], [-7.11, 1.16, 44.43], [-4.22, -0.52, 43.51], [-6.43, 2.73, 42.37], [-3.75, 1.18, 41.63], [-1.56, -0.08, 41.59], [-6.15, 0.6, 40.98], [-4.9, 9.72, 39.76], [-5.6, 2.25, 39.12], [-3.44, 1.0, 39.12], [-2.87, 10.51, 38.47], [-4.63, -0.27, 37.25], [-4.04, 9.22, 36.62], [-5.31, 2.08, 36.63], [-2.59, 0.51, 35.98], [-6.52, 0.82, 34.76], [-3.78, -0.82, 34.18], [-3.73, 9.03, 34.1], [-4.4, 1.52, 33.62], [-2.96, 4.66, 44.42], [-10.86, -0.61, 43.95], [-5.4, 4.11, 44.43], [-2.51, 2.44, 43.51], [-4.73, 5.68, 42.37], [-2.05, 4.13, 41.63], [-10.51, -0.82, 41.59], [-4.44, 3.55, 40.98], [-1.07, 1.6, 39.76], [-3.9, 5.2, 39.12], [-1.74, 3.95, 39.12], [-9.68, -1.29, 38.47], [-2.93, 2.67, 37.25], [-0.22, 1.12, 36.61], [-3.6, 5.03, 36.63], [-0.89, 3.46, 35.95], [-4.78, 3.73, 34.77], [-2.07, 2.13, 34.14], [-10.58, -2.79, 34.1], [-2.67, 4.47, 33.59], [-10.2, 6.88, 44.42], [-7.45, 5.29, 43.95], [-2.0, 10.01, 44.43], [-9.75, 4.65, 43.51], [-9.84, -3.17, 42.37], [-9.29, 6.35, 41.63], [-7.1, 5.08, 41.59], [-11.68, 5.76, 40.98], [-8.31, 3.82, 39.76], [-11.14, 7.42, 39.12], [-8.98, 6.17, 39.12], [-6.27, 4.61, 38.47], [-10.17, 4.89, 37.25], [-7.46, 3.33, 36.61], [-10.85, 7.25, 36.63], [-8.12, 5.68, 35.98], [-12.01, 5.97, 34.77], [-9.27, 4.42, 34.14], [-7.13, 3.18, 34.1], [-9.91, 6.74, 33.63], [-11.9, 3.93, 44.42], [-9.16, 2.34, 43.95], [-3.7, 7.06, 44.43], [-11.46, 1.7, 43.51], [-3.02, 8.63, 42.37], [-10.99, 3.4, 41.63], [-8.8, 2.13, 41.59], [-2.74, 6.5, 40.98], [-10.01, 0.86, 39.76], [-2.2, 8.16, 39.12], [-10.68, 3.22, 39.12], [-7.98, 1.65, 38.47], [-1.22, 5.62, 37.25], [-9.18, 0.38, 36.6], [-1.89, 7.98, 36.63], [-9.83, 2.73, 35.95], [-3.06, 6.69, 34.77], [-11.0, 1.44, 34.12], [-8.86, 0.2, 34.1], [-11.6, 3.77, 33.59]], "relaxed_positions_A": [[-8.52, 2.46, 6.77], [-6.38, 1.23, 8.47], [-8.52, 0.0, 10.48], [-8.52, 2.46, 12.14], [-6.39, 1.23, 13.82], [-6.39, 3.69, 15.83], [-8.52, 2.46, 17.53], [-6.39, 1.23, 20.49], [-8.52, 0.0, 22.19], [-8.52, 2.46, 24.2], [-6.39, 1.23, 25.89], [-6.41, 3.74, 27.6], [-8.47, 2.42, 29.58], [-6.42, 1.24, 31.31], [-10.65, 6.15, 6.77], [-8.51, 4.92, 8.47], [-10.65, 3.69, 10.48], [-10.65, 6.15, 12.14], [-8.52, 4.92, 13.82], [-8.52, 7.38, 15.83], [-10.65, 6.15, 17.53], [-8.52, 4.92, 20.49], [-10.65, 3.69, 22.19], [-10.65, 6.15, 24.2], [-8.52, 4.92, 25.89], [-8.56, 7.4, 27.51], [-10.61, 6.1, 29.59], [-8.54, 4.81, 31.33], [-4.26, 2.46, 6.77], [-2.12, 1.23, 8.47], [-4.26, 0.0, 10.48], [-4.26, 2.46, 12.14], [-2.13, 1.23, 13.82], [-2.13, 3.69, 15.83], [-4.26, 2.46, 17.53], [-2.13, 1.23, 20.49], [-4.26, 0.0, 22.19], [-4.26, 2.46, 24.2], [-2.13, 1.23, 25.89], [-2.16, 3.7, 27.55], [-4.2, 2.45, 29.59], [-2.04, 1.3, 31.33], [-6.39, 6.15, 6.77], [-4.25, 4.92, 8.47], [-6.39, 3.69, 10.48], [-6.39, 6.15, 12.14], [-4.26, 4.92, 13.82], [-4.26, 7.38, 15.83], [-6.39, 6.15, 17.53], [-4.26, 4.92, 20.49], [-6.39, 3.69, 22.19], [-6.39, 6.15, 24.2], [-4.26, 4.92, 25.89], [-4.3, 7.4, 27.62], [-6.3, 6.11, 29.49], [-4.29, 4.91, 31.25], [-6.39, -1.23, 6.77], [-6.38, 8.61, 8.47], [-8.52, 7.38, 10.48], [-6.39, -1.23, 12.14], [-6.39, 8.61, 13.82], [-4.26, 0.0, 15.83], [-6.39, -1.23, 17.53], [-6.39, 8.61, 20.49], [-8.52, 7.38, 22.19], [-6.39, -1.23, 24.2], [-6.39, 8.61, 25.89], [-4.3, 0.02, 27.51], [-6.35, -1.25, 29.72], [-6.39, 8.61, 31.62], [-10.65, -1.23, 6.77], [-8.51, -2.46, 8.47], [-10.65, -3.69, 10.48], [-10.65, -1.23, 12.14], [-8.52, -2.46, 13.82], [-8.52, 0.0, 15.83], [-10.65, -1.23, 17.53], [-8.52, -2.46, 20.49], [-10.65, -3.69, 22.19], [-10.65, -1.23, 24.2], [-8.52, -2.46, 25.89], [-8.5, -0.01, 27.52], [-10.59, -1.25, 29.57], [-8.55, -2.44, 31.31], [-2.13, 6.15, 6.77], [-10.64, 1.23, 8.47], [-2.13, 3.69, 10.48], [-2.13, 6.15, 12.14], [-10.65, 1.23, 13.82], [-10.65, 3.69, 15.83], [-2.13, 6.15, 17.53], [-10.65, 1.23, 20.49], [-2.13, 3.69, 22.19], [-2.13, 6.15, 24.2], [-10.65, 1.23, 25.89], [-10.68, 3.7, 27.55], [-2.09, 6.12, 29.55], [-10.64, 1.22, 31.27], [-4.26, 9.84, 6.77], [-2.12, 8.61, 8.47], [-4.26, 7.38, 10.48], [-4.26, 9.84, 12.14], [-2.13, 8.61, 13.82], [-2.13, 11.07, 15.83], [-4.26, 9.84, 17.53], [-2.13, 8.61, 20.49], [-4.26, 7.38, 22.19], [-4.26, 9.84, 24.2], [-2.13, 8.61, 25.89], [-0.05, -0.01, 27.6], [-4.18, 9.78, 29.49], [-2.14, 8.64, 31.25], [-6.33, -1.26, 44.48], [-5.72, 8.22, 44.0], [-8.78, -1.81, 44.48], [-8.02, 7.58, 43.56], [-8.1, -0.24, 42.42], [-5.42, -1.79, 41.68], [-5.36, 8.02, 41.64], [-7.82, -2.37, 41.04], [-6.57, 6.75, 39.81], [-7.28, -0.72, 39.17], [-7.24, 9.1, 39.17], [-4.53, 7.54, 38.52], [-8.43, 7.82, 37.3], [-5.71, 6.25, 36.66], [-6.98, -0.89, 36.67], [-6.39, 8.61, 36.04], [-8.18, -2.15, 34.81], [-7.53, 7.35, 34.19], [-5.4, 6.06, 34.14], [-6.1, -1.4, 33.69], [-4.63, 1.7, 44.48], [-1.88, 0.11, 44.0], [-7.08, 1.14, 44.48], [-4.18, -0.53, 43.56], [-6.4, 2.71, 42.42], [-3.72, 1.17, 41.68], [-1.53, -0.1, 41.64], [-6.11, 0.58, 41.04], [-4.87, 9.7, 39.81], [-5.57, 2.24, 39.17], [-3.41, 0.98, 39.17], [-2.83, 10.49, 38.52], [-4.6, -0.3, 37.3], [-4.01, 9.2, 36.66], [-5.27, 2.06, 36.67], [-2.56, 0.48, 36.03], [-6.48, 0.79, 34.81], [-3.74, -0.84, 34.19], [-3.68, 9.02, 34.14], [-4.35, 1.48, 33.64], [-2.93, 4.65, 44.48], [-10.83, -0.63, 44.0], [-5.37, 4.09, 44.48], [-2.48, 2.42, 43.56], [-4.69, 5.67, 42.42], [-2.02, 4.12, 41.68], [-10.48, -0.84, 41.64], [-4.41, 3.53, 41.04], [-1.03, 1.58, 39.81], [-3.87, 5.19, 39.17], [-1.7, 3.94, 39.17], [-9.64, -1.32, 38.53], [-2.89, 2.65, 37.3], [-0.18, 1.09, 36.66], [-3.56, 5.0, 36.66], [-0.86, 3.44, 36.03], [-4.75, 3.7, 34.81], [-2.03, 2.12, 34.18], [-10.53, -2.79, 34.15], [-2.61, 4.44, 33.64], [-10.17, 6.86, 44.48], [-7.42, 5.27, 44.0], [-1.96, 9.99, 44.48], [-9.72, 4.63, 43.56], [-9.81, -3.19, 42.42], [-9.26, 6.33, 41.68], [-7.07, 5.07, 41.64], [-11.65, 5.74, 41.04], [-8.28, 3.8, 39.81], [-11.11, 7.4, 39.17], [-8.95, 6.15, 39.17], [-6.23, 4.59, 38.52], [-10.13, 4.87, 37.3], [-7.42, 3.31, 36.66], [-10.81, 7.23, 36.67], [-8.09, 5.66, 36.03], [-11.97, 5.96, 34.81], [-9.24, 4.39, 34.18], [-7.1, 3.14, 34.15], [-9.85, 6.71, 33.64], [-11.87, 3.91, 44.48], [-9.13, 2.32, 44.0], [-3.67, 7.04, 44.48], [-11.43, 1.68, 43.56], [-2.99, 8.62, 42.42], [-10.96, 3.38, 41.68], [-8.77, 2.11, 41.64], [-2.71, 6.48, 41.04], [-9.98, 0.85, 39.81], [-2.16, 8.14, 39.17], [-10.65, 3.2, 39.17], [-7.94, 1.64, 38.53], [-1.19, 5.61, 37.3], [-9.13, 0.36, 36.66], [-1.86, 7.97, 36.66], [-9.8, 2.71, 36.03], [-3.03, 6.67, 34.81], [-10.97, 1.42, 34.18], [-8.83, 0.18, 34.16], [-11.54, 3.73, 33.64]], "largest_force_eV_per_A": 0.023}, "notes_on_the_results": {"warnings": ["Spin–orbit coupling may close or invert GeSb₂Te₄'s gap, so its edges may be out by a few tenths of an eV.", "A negative barrier's size isn't reliable, since the edges were corrected after the charge had settled, and the k-mesh misses the band's extremum. It means that there is little or no barrier, and that the other is about the gap.", "The comparison with measurements had no search of the whole zone, and took every spin–orbit shift from r²SCAN, so it doesn't test how the edges of GeSb₂Te₄ are found here."]}, "run_times": ["structure search with the learned potential PET-MAD and D3 (212 atoms): 209 s on 16 vCPUs (AMD EPYC).", "r²SCAN+rVV10 potentials and edges of a bulk crystal in our DFT code (7 atoms): 18 s on 16 vCPUs (Intel Xeon).", "HSE06 band edges of a bulk crystal in our DFT code (7 atoms): 31 s on 16 vCPUs (AMD EPYC).", "r²SCAN+rVV10 relaxation of a slab in our DFT code, 3 runs (100 to 212 atoms): 128 to 890 s each on 16 vCPUs (AMD EPYC, Intel Xeon).", "r²SCAN+rVV10 single point of a slab in our DFT code (212 atoms): 874 s on 60 vCPUs (Intel Xeon).", "r²SCAN+rVV10 single point of a slab in our DFT code, 2 runs (100 to 112 atoms): 181 to 324 s each on 16 vCPUs (AMD EPYC, Intel Xeon).", "HSE06 band edges of GeSb₂Te₄, at listed points and over the zone, in our DFT code (7 atoms): 35 s on 16 vCPUs (Intel Xeon).", "HSE06 band edges of GeSb₂Te₄ over the zone, without and with spin–orbit coupling, each started from r²SCAN, in our DFT code (7 atoms): 131 s on 16 vCPUs (Intel Xeon)."]}